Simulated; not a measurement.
{"material": "Pnnm Bi₂O₂S(110) on Fm-3m BaF₂(111)", "family": "junctions of semiconductors and insulators", "design": {"substrate": "BaF2", "film": "Bi2O2S", "fit": 1}, "method": "One abrupt interface between two stoichiometric slabs in vacuum, at 0 K, with the film strained to the substrate. Indices are on the axes of each space group's standard setting. Each crystal was relaxed beforehand in r²SCAN+rVV10 in VASP. The learned potential PET-MAD ranked its faces and endings, and with D3 chose the arrangement, and but for magnetic metals and some other magnets set the film's thinning and inner displacements and each slab's far face, which DFT holds as they are. r²SCAN+rVV10 in our DFT code (PAW, 480 eV, dipole correction) relaxed up to 6 Å on each side of the interface, and the same atoms of each slab alone, for up to three pairs of endings. The values are those of the pair with the highest work of separation less the cost of its two cuts, which is the potential's less what the bare slabs gain in DFT. Band edges are those of the unstrained bulk crystals in HSE06, plus any spin–orbit shift, lined up by the atoms' potentials in each slab's middle, and followed to the interface along any field there. The spin–orbit shifts of Bi₂O₂S are HSE06's own, on that build. They're how far the whole zone's edges move, against the mean potential, when the coupling is turned on. The spin–orbit shifts of BaF₂ are from r²SCAN in VASP.", "check_against_measurements": {"summary": "The valence offsets were compared with published measurements on 103 pairs, whatever face was measured, and the conduction offsets on 40, many of them derived from measured gaps. They were 0.91 and 0.93 eV off (root mean square). Half of the valence offsets were within 0.38 eV, but 19 missed by over 1 eV, and the worst by 3.9 eV. Sorted afterwards, those with a face that is said to be made neutral by a partly filled plane, or with a warning of a field, did no better than predicting no change, and those with a gap of over 6 eV were about 1.2 eV off. The work and the dipole are unchecked. About a fifth of the library was added after this comparison: most of its magnets, ordered alloys and semimetals, every crystal of over 24 atoms, and those with Pr, Nd or a noble gas.", "properties": {"valence offset": {"bar": "missed, with a mean error in a change of 0.92 eV, against a bar of 0.35 and 1.76 for predicting no change", "least_change_taken_as_resolved": "0.95 eV"}, "conduction offset": {"bar": "missed, with a mean error in a change of 0.70 eV, against a bar of 0.35 and 1.42 for predicting no change", "least_change_taken_as_resolved": "0.95 eV"}}}, "known_limit": "Our DFT code often warns that a k-mesh, which is shifted off Γ, lacks the crystal's symmetry. For 107 bulk crystals with that warning, the HSE06 gaps were within 0.1 eV of VASP's. Its effect on the slabs is untested.", "warnings": ["Nothing tests how far the two crystals would react in time, or whether this interface could be grown. Other faces, endings or oxygen contents can give very different values."], "caution": "Some of these results are doubtful; see the notes after them.", "substrate": {"formula": "BaF2", "space_group": "Fm-3m", "lattice_lengths_A": [6.155, 6.155, 6.155], "face": "(111)", "cells_in_the_ending": 1, "outer_planes_before_relaxing": "F, Ba at 0.9 Å, F at 1.8 Å", "on_the_relaxed_bare_face": "each element's outermost atom lies at a depth of 0.0 Å for F and 0.8 Å for Ba", "hse06_gap_eV": 8.83, "r2scan_rvv10_gap_without_spin_orbit_coupling_eV": 7.31, "spin_orbit_coupling_included": true, "bare_ionisation_energy_eV": 8.92, "bare_electron_affinity_eV": 0.09}, "film": {"formula": "Bi2O2S", "space_group": "Pnnm", "lattice_lengths_A": [3.871, 11.922, 3.836], "face": "(110)", "cells_in_the_ending": 1, "outer_planes_before_relaxing": "Bi, BiO at 0.5 Å, O at 0.9 Å, S₂ at 1.6 Å", "on_the_relaxed_bare_face": "each element's outermost atom lies at a depth of 0.0 Å for Bi, 0.1 Å for O and 1.1 Å for S", "note": "The lattice lengths are the unstrained crystal's, and the bare levels the strained film's.", "hse06_gap_eV": 1.23, "r2scan_rvv10_gap_without_spin_orbit_coupling_eV": 1.17, "spin_orbit_coupling_included": true, "bare_ionisation_energy_eV": 5.18, "bare_electron_affinity_eV": 3.96}, "fit": "2 cells of Bi₂O₂S(110) on 6 of BaF₂(111), with [001] along [1-21], in 98.4 Å² and 228 atoms; the film is strained by +4.2% and −1.7% in the plane and −0.6% along its normal", "values": {"valence_offset_eV": 4.09, "conduction_offset_eV": -3.52, "work_of_separation_J_per_m2": 0.31, "shortest_distance_across_A": 2.61, "interface_dipole_eV": 0.35, "alignment": "straddling (type I), with the lower conduction edge in Bi₂O₂S and the higher valence edge in Bi₂O₂S"}, "standard_errors": {}, "definitions": {"valence_offset_eV": "The film's valence edge less the substrate's.", "conduction_offset_eV": "The film's conduction edge less the substrate's.", "work_of_separation_J_per_m2": "The energy to part the interface into two relaxed slabs, with the film still strained.", "shortest_distance_across_A": "The shortest distance between an atom of the substrate and one of the film.", "interface_dipole_eV": "How far joining raises the film's levels against the substrate's, from where a common vacuum level puts them."}, "search": ["the learned potential PET-MAD, with D3's dispersion, relaxed 32 placings, and has a work of separation of 0.36 J/m² for this one", "BaF₂ ends, before relaxing and in one cell of its face, in F, Ba at 0.9 Å, F at 1.8 Å", "Bi₂O₂S ends, before relaxing and in one cell of its face, in Bi, BiO at 0.5 Å, O at 0.9 Å, S₂ at 1.6 Å"], "other_endings": [], "bonding": "shortest distance across 2.61 Å (Bi–F, the film's atom first); contacts within 1.17 times their covalent radii and 0.7 Å of both atoms' shortest: O–Ba 2.0 per nm² at 3.22–3.27 Å", "structure": {"cell_A": [[0.0, 7.539, 0.0], [-13.057, 0.0, 0.0], [0.0, 0.0, 56.0]], "symbols": "F Ba F F Ba F F Ba F F Ba F F Ba F F Ba F F Ba F F Ba F F Ba F F Ba F F Ba F F Ba F F Ba F F Ba F F Ba F F Ba F F Ba F F Ba F F Ba F F Ba F F Ba F F Ba F F Ba F F Ba F F Ba F F Ba F F Ba F F Ba F F Ba F F Ba F F Ba F F Ba F F Ba F F Ba F F Ba F F Ba F Bi O Bi O S S O Bi O Bi Bi O Bi O S S O Bi O Bi Bi O Bi O S S O Bi O Bi Bi O Bi O S S O Bi O Bi Bi O Bi O S S O Bi O Bi Bi O Bi O S S O Bi O Bi Bi O Bi O S S O Bi O Bi Bi O Bi O S S O Bi O Bi Bi O Bi O S S O Bi O Bi Bi O Bi O S S O Bi O Bi Bi O Bi O S S O Bi O Bi Bi O Bi O S S O Bi O Bi", "substrate_atoms": 108, "positions_from_the_learned_potential_A": [[-8.7, 7.54, 6.75], [-6.53, 1.25, 7.57], [-8.71, 2.51, 8.48], [-6.53, 1.26, 10.21], [-8.71, 2.51, 11.12], [-8.7, 7.54, 12.03], [-8.7, 2.51, 13.8], [-8.7, 7.54, 14.69], [-6.53, 1.26, 15.58], [-8.7, 7.54, 17.36], [-6.53, 1.26, 18.24], [-8.7, 2.51, 19.13], [-6.53, 1.26, 20.91], [-8.69, 2.53, 21.78], [-8.69, 0.0, 22.67], [-8.7, 2.58, 24.44], [-8.64, 0.04, 25.22], [-6.53, 1.22, 26.07], [-10.88, 3.77, 6.75], [-8.71, 5.02, 7.57], [-10.88, 6.28, 8.48], [-8.7, 5.03, 10.21], [-10.89, 6.28, 11.12], [-10.88, 3.77, 12.03], [-10.88, 6.28, 13.8], [-10.88, 3.77, 14.69], [-8.7, 5.03, 15.58], [-10.88, 3.77, 17.36], [-8.7, 5.03, 18.24], [-10.88, 6.28, 19.13], [-8.7, 5.03, 20.91], [-10.91, 6.3, 21.78], [-10.9, 3.79, 22.67], [-10.87, 6.36, 24.48], [-10.97, 3.86, 25.23], [-8.78, 5.04, 26.25], [-4.35, 7.54, 6.75], [-2.18, 1.25, 7.57], [-4.35, 2.51, 8.48], [-2.18, 1.26, 10.21], [-4.36, 2.51, 11.12], [-4.35, 7.54, 12.03], [-4.35, 2.51, 13.8], [-4.35, 7.54, 14.69], [-2.18, 1.26, 15.58], [-4.35, 7.54, 17.36], [-2.18, 1.26, 18.24], [-4.35, 2.51, 19.13], [-2.18, 1.26, 20.91], [-4.37, 2.51, 21.79], [-4.37, 7.53, 22.72], [-4.35, 2.5, 24.48], [-4.4, 7.5, 25.31], [-2.26, 1.27, 26.34], [-6.53, 3.77, 6.75], [-4.36, 5.02, 7.57], [-6.53, 6.28, 8.48], [-4.35, 5.03, 10.21], [-6.53, 6.28, 11.12], [-6.53, 3.77, 12.03], [-6.53, 6.28, 13.8], [-6.53, 3.77, 14.69], [-4.35, 5.03, 15.58], [-6.53, 3.77, 17.36], [-4.35, 5.03, 18.24], [-6.53, 6.28, 19.13], [-4.35, 5.03, 20.91], [-6.52, 6.25, 21.77], [-6.52, 3.76, 22.77], [-6.51, 6.2, 24.47], [-6.55, 3.72, 25.46], [-4.3, 4.93, 26.32], [-13.06, 7.54, 6.75], [-10.88, 1.25, 7.57], [-0.0, 2.51, 8.48], [-10.88, 1.26, 10.21], [-0.0, 2.51, 11.12], [0.0, 0.0, 12.03], [-13.06, 2.51, 13.8], [0.0, 0.0, 14.69], [-10.88, 1.26, 15.58], [0.0, 0.0, 17.36], [-10.88, 1.26, 18.24], [-13.06, 2.51, 19.13], [-10.88, 1.26, 20.91], [-0.01, 2.48, 21.78], [-0.01, 7.53, 22.79], [-0.02, 2.46, 24.47], [-13.04, 0.02, 25.56], [-10.75, 1.36, 26.04], [-2.18, 3.77, 6.75], [-0.0, 5.02, 7.57], [-2.18, 6.28, 8.48], [-13.06, 5.03, 10.21], [-2.18, 6.28, 11.12], [-2.18, 3.77, 12.03], [-2.18, 6.28, 13.8], [-2.18, 3.77, 14.69], [-13.06, 5.03, 15.58], [-2.18, 3.77, 17.36], [0.0, 5.03, 18.24], [-2.18, 6.28, 19.13], [0.0, 5.03, 20.91], [-2.16, 6.29, 21.81], [-2.17, 3.77, 22.7], [-2.21, 6.3, 24.5], [-2.14, 3.74, 25.27], [-0.06, 5.04, 26.01], [-13.04, 2.55, 49.25], [-11.67, 4.4, 49.13], [-6.58, 4.41, 48.92], [-5.34, 2.52, 48.72], [-8.48, 2.51, 47.82], [-1.72, 4.39, 48.08], [-12.13, 2.52, 47.29], [-10.84, 4.41, 47.14], [-5.76, 4.4, 46.92], [-4.57, 2.52, 46.6], [-0.87, 2.53, 45.82], [-12.63, 4.4, 45.44], [-7.59, 4.41, 45.34], [-6.22, 2.52, 45.08], [-9.74, 2.51, 44.33], [-3.21, 4.39, 44.35], [-0.18, 2.51, 43.64], [-11.95, 4.41, 43.29], [-6.87, 4.4, 43.22], [-5.62, 2.52, 42.72], [-1.98, 2.52, 42.3], [-0.76, 4.4, 41.8], [-8.71, 4.4, 41.75], [-7.44, 2.51, 41.39], [-10.98, 2.51, 40.67], [-4.45, 4.39, 40.69], [-1.43, 2.51, 39.98], [-0.13, 4.41, 39.63], [-8.11, 4.4, 39.56], [-6.87, 2.52, 39.06], [-3.23, 2.52, 38.64], [-2.01, 4.4, 38.14], [-9.95, 4.4, 38.09], [-8.69, 2.51, 37.73], [-12.23, 2.51, 37.01], [-5.7, 4.39, 37.03], [-2.67, 2.51, 36.32], [-1.38, 4.41, 35.97], [-9.36, 4.4, 35.9], [-8.11, 2.52, 35.4], [-4.47, 2.52, 34.98], [-3.25, 4.4, 34.48], [-11.2, 4.4, 34.43], [-9.93, 2.51, 34.07], [-0.47, 2.51, 33.5], [-7.07, 4.39, 33.35], [-3.9, 2.54, 32.63], [-2.51, 4.44, 32.38], [-10.6, 4.37, 32.24], [-9.22, 2.45, 31.9], [-5.5, 2.58, 31.03], [-4.33, 4.46, 30.78], [-12.16, 4.33, 30.53], [-11.0, 2.41, 30.42], [-1.58, 2.47, 29.88], [-8.18, 4.38, 29.65], [-4.74, 2.64, 28.9], [-3.57, 4.56, 28.7], [-11.28, 4.23, 28.48], [-10.17, 2.15, 28.41], [-13.04, 6.32, 49.25], [-11.67, 0.63, 49.13], [-6.58, 0.64, 48.92], [-5.34, 6.29, 48.72], [-8.48, 6.28, 47.82], [-1.72, 0.62, 48.08], [-12.13, 6.29, 47.29], [-10.84, 0.64, 47.14], [-5.76, 0.63, 46.92], [-4.57, 6.29, 46.6], [-0.87, 6.3, 45.82], [-12.63, 0.63, 45.44], [-7.59, 0.64, 45.34], [-6.22, 6.28, 45.08], [-9.74, 6.28, 44.33], [-3.21, 0.62, 44.35], [-0.18, 6.28, 43.64], [-11.95, 0.64, 43.29], [-6.87, 0.63, 43.22], [-5.62, 6.29, 42.72], [-1.98, 6.29, 42.3], [-0.76, 0.63, 41.8], [-8.71, 0.63, 41.75], [-7.44, 6.28, 41.39], [-10.98, 6.28, 40.67], [-4.45, 0.62, 40.69], [-1.43, 6.28, 39.98], [-0.13, 0.64, 39.63], [-8.11, 0.63, 39.56], [-6.87, 6.29, 39.06], [-3.23, 6.29, 38.64], [-2.01, 0.63, 38.14], [-9.95, 0.63, 38.09], [-8.69, 6.28, 37.73], [-12.23, 6.28, 37.01], [-5.7, 0.62, 37.03], [-2.67, 6.28, 36.32], [-1.38, 0.64, 35.97], [-9.36, 0.63, 35.9], [-8.11, 6.29, 35.4], [-4.47, 6.29, 34.98], [-3.25, 0.63, 34.48], [-11.2, 0.63, 34.43], [-9.93, 6.28, 34.07], [-0.47, 6.28, 33.5], [-7.14, 0.62, 33.31], [-3.9, 6.31, 32.63], [-2.51, 0.66, 32.39], [-10.51, 0.6, 32.3], [-9.2, 6.31, 31.91], [-5.53, 6.34, 31.01], [-4.35, 0.69, 30.75], [-12.41, 0.52, 30.49], [-10.99, 6.23, 30.33], [-1.58, 6.35, 29.83], [-8.32, 0.55, 29.68], [-4.81, 6.29, 28.93], [-3.33, 0.83, 28.8], [-11.75, 0.69, 28.49], [-9.81, 5.92, 28.46]], "relaxed_positions_A": [[-8.7, 7.54, 6.75], [-6.53, 1.25, 7.57], [-8.71, 2.51, 8.48], [-6.53, 1.26, 10.21], [-8.71, 2.51, 11.12], [-8.7, 7.54, 12.03], [-8.7, 2.51, 13.8], [-8.7, 7.54, 14.69], [-6.53, 1.26, 15.58], [-8.7, 7.54, 17.36], [-6.53, 1.26, 18.24], [-8.7, 2.51, 19.13], [-6.53, 1.26, 20.91], [-8.69, 2.53, 21.8], [-8.68, 0.0, 22.66], [-8.69, 2.58, 24.44], [-8.64, 0.03, 25.23], [-6.53, 1.23, 26.02], [-10.88, 3.77, 6.75], [-8.71, 5.02, 7.57], [-10.88, 6.28, 8.48], [-8.7, 5.03, 10.21], [-10.89, 6.28, 11.12], [-10.88, 3.77, 12.03], [-10.88, 6.28, 13.8], [-10.88, 3.77, 14.69], [-8.7, 5.03, 15.58], [-10.88, 3.77, 17.36], [-8.7, 5.03, 18.24], [-10.88, 6.28, 19.13], [-8.7, 5.03, 20.91], [-10.91, 6.31, 21.81], [-10.9, 3.79, 22.67], [-10.87, 6.35, 24.46], [-10.96, 3.85, 25.26], [-8.77, 5.04, 26.19], [-4.35, 7.54, 6.75], [-2.18, 1.25, 7.57], [-4.35, 2.51, 8.48], [-2.18, 1.26, 10.21], [-4.36, 2.51, 11.12], [-4.35, 7.54, 12.03], [-4.35, 2.51, 13.8], [-4.35, 7.54, 14.69], [-2.18, 1.26, 15.58], [-4.35, 7.54, 17.36], [-2.18, 1.26, 18.24], [-4.35, 2.51, 19.13], [-2.18, 1.26, 20.91], [-4.37, 2.52, 21.81], [-4.37, 7.54, 22.71], [-4.35, 2.51, 24.46], [-4.39, 7.51, 25.32], [-2.25, 1.28, 26.27], [-6.53, 3.77, 6.75], [-4.36, 5.02, 7.57], [-6.53, 6.28, 8.48], [-4.35, 5.03, 10.21], [-6.53, 6.28, 11.12], [-6.53, 3.77, 12.03], [-6.53, 6.28, 13.8], [-6.53, 3.77, 14.69], [-4.35, 5.03, 15.58], [-6.53, 3.77, 17.36], [-4.35, 5.03, 18.24], [-6.53, 6.28, 19.13], [-4.35, 5.03, 20.91], [-6.52, 6.25, 21.79], [-6.52, 3.76, 22.76], [-6.51, 6.2, 24.45], [-6.54, 3.73, 25.49], [-4.3, 4.97, 26.25], [-13.06, 7.54, 6.75], [-10.88, 1.25, 7.57], [-0.0, 2.51, 8.48], [-10.88, 1.26, 10.21], [-0.0, 2.51, 11.12], [0.0, 0.0, 12.03], [-13.06, 2.51, 13.8], [0.0, 0.0, 14.69], [-10.88, 1.26, 15.58], [0.0, 0.0, 17.36], [-10.88, 1.26, 18.24], [-13.06, 2.51, 19.13], [-10.88, 1.26, 20.91], [-0.0, 2.48, 21.8], [-0.0, 7.54, 22.78], [-0.02, 2.47, 24.45], [-13.03, 0.04, 25.61], [-10.76, 1.34, 25.98], [-2.18, 3.77, 6.75], [-0.0, 5.02, 7.57], [-2.18, 6.28, 8.48], [-13.06, 5.03, 10.21], [-2.18, 6.28, 11.12], [-2.18, 3.77, 12.03], [-2.18, 6.28, 13.8], [-2.18, 3.77, 14.69], [-13.06, 5.03, 15.58], [-2.18, 3.77, 17.36], [0.0, 5.03, 18.24], [-2.18, 6.28, 19.13], [0.0, 5.03, 20.91], [-2.15, 6.3, 21.83], [-2.17, 3.77, 22.69], [-2.21, 6.32, 24.49], [-2.14, 3.75, 25.28], [-0.06, 5.05, 25.95], [-13.03, 2.54, 49.26], [-11.66, 4.39, 49.14], [-6.57, 4.4, 48.93], [-5.32, 2.5, 48.73], [-8.46, 2.49, 47.83], [-1.7, 4.37, 48.09], [-12.12, 2.5, 47.3], [-10.83, 4.39, 47.15], [-5.75, 4.39, 46.93], [-4.55, 2.5, 46.61], [-0.86, 2.51, 45.83], [-12.61, 4.39, 45.45], [-7.57, 4.39, 45.35], [-6.21, 2.5, 45.09], [-9.73, 2.49, 44.34], [-3.19, 4.38, 44.36], [-0.17, 2.5, 43.65], [-11.93, 4.39, 43.3], [-6.85, 4.38, 43.24], [-5.61, 2.5, 42.73], [-1.97, 2.5, 42.31], [-0.75, 4.38, 41.81], [-8.69, 4.38, 41.76], [-7.43, 2.5, 41.4], [-10.97, 2.49, 40.68], [-4.44, 4.38, 40.7], [-1.42, 2.5, 39.99], [-0.12, 4.39, 39.64], [-8.1, 4.38, 39.58], [-6.85, 2.5, 39.07], [-3.21, 2.5, 38.65], [-1.99, 4.38, 38.15], [-9.94, 4.38, 38.1], [-8.67, 2.5, 37.74], [-12.22, 2.49, 37.02], [-5.68, 4.38, 37.04], [-2.66, 2.5, 36.33], [-1.37, 4.39, 35.98], [-9.34, 4.38, 35.92], [-8.1, 2.5, 35.41], [-4.46, 2.5, 34.99], [-3.24, 4.38, 34.49], [-11.18, 4.38, 34.44], [-9.92, 2.5, 34.08], [-0.48, 2.5, 33.5], [-7.13, 4.38, 33.32], [-3.9, 2.52, 32.62], [-2.5, 4.42, 32.4], [-10.59, 4.36, 32.25], [-9.22, 2.43, 31.92], [-5.49, 2.55, 31.02], [-4.32, 4.43, 30.77], [-12.17, 4.32, 30.53], [-11.01, 2.42, 30.4], [-1.59, 2.45, 29.85], [-8.25, 4.36, 29.59], [-4.75, 2.62, 28.9], [-3.56, 4.53, 28.71], [-11.35, 4.24, 28.48], [-10.15, 2.18, 28.42], [-13.03, 6.31, 49.26], [-11.66, 0.62, 49.14], [-6.57, 0.63, 48.93], [-5.32, 6.27, 48.73], [-8.46, 6.26, 47.83], [-1.7, 0.6, 48.09], [-12.12, 6.27, 47.3], [-10.83, 0.62, 47.15], [-5.75, 0.62, 46.93], [-4.55, 6.27, 46.61], [-0.86, 6.28, 45.83], [-12.61, 0.62, 45.45], [-7.57, 0.62, 45.35], [-6.21, 6.27, 45.09], [-9.73, 6.26, 44.34], [-3.19, 0.61, 44.36], [-0.17, 6.27, 43.65], [-11.93, 0.62, 43.3], [-6.85, 0.61, 43.24], [-5.61, 6.27, 42.73], [-1.97, 6.27, 42.31], [-0.75, 0.61, 41.81], [-8.69, 0.61, 41.76], [-7.43, 6.27, 41.4], [-10.97, 6.26, 40.68], [-4.44, 0.61, 40.7], [-1.42, 6.27, 39.99], [-0.12, 0.62, 39.64], [-8.1, 0.61, 39.58], [-6.85, 6.27, 39.07], [-3.21, 6.27, 38.65], [-1.99, 0.61, 38.15], [-9.94, 0.61, 38.1], [-8.67, 6.27, 37.74], [-12.22, 6.26, 37.02], [-5.68, 0.61, 37.04], [-2.66, 6.27, 36.33], [-1.37, 0.62, 35.98], [-9.34, 0.61, 35.92], [-8.1, 6.27, 35.41], [-4.46, 6.27, 34.99], [-3.24, 0.61, 34.49], [-11.18, 0.61, 34.44], [-9.92, 6.27, 34.08], [-0.48, 6.27, 33.49], [-7.17, 0.61, 33.28], [-3.89, 6.3, 32.62], [-2.5, 0.64, 32.4], [-10.52, 0.58, 32.3], [-9.19, 6.28, 31.93], [-5.5, 6.31, 31.01], [-4.35, 0.66, 30.72], [-12.38, 0.53, 30.48], [-11.01, 6.22, 30.33], [-1.59, 6.33, 29.77], [-8.35, 0.54, 29.61], [-4.81, 6.26, 28.91], [-3.34, 0.79, 28.79], [-11.7, 0.66, 28.47], [-9.88, 5.95, 28.45]], "largest_force_eV_per_A": 0.074}, "notes_on_the_results": {"warnings": ["The comparison with measurements had no search of the whole zone, and took every spin–orbit shift from r²SCAN, so it doesn't test how the edges of Bi₂O₂S are found here."]}, "run_times": ["structure search with the learned potential PET-MAD and D3 (228 atoms): 522 s on 16 vCPUs (AMD EPYC).", "r²SCAN+rVV10 potentials and edges of a bulk crystal in our DFT code, 2 runs (3 to 10 atoms): 5 to 10 s each on 16 vCPUs (AMD EPYC).", "HSE06 band edges of a bulk crystal in our DFT code, 2 runs (3 to 10 atoms): 6 to 12 s each on 16 vCPUs (AMD EPYC).", "r²SCAN+rVV10 relaxation of a slab in our DFT code, 3 runs (108 to 228 atoms): 55 to 1,225 s each on 16 vCPUs (Intel Xeon).", "r²SCAN+rVV10 single point of a slab in our DFT code (228 atoms): 174 s on 60 vCPUs (Intel Xeon).", "r²SCAN+rVV10 single point of a slab in our DFT code, 2 runs (108 to 120 atoms): 105 to 127 s each on 16 vCPUs (Intel Xeon).", "HSE06 band edges of BaF₂, at listed points and over the zone, in our DFT code (3 atoms): 8 s on 16 vCPUs (Intel Xeon).", "HSE06 band edges of Bi₂O₂S, at listed points and over the zone, in our DFT code (10 atoms): 16 s on 16 vCPUs (AMD EPYC).", "HSE06 band edges of Bi₂O₂S over the zone, without and with spin–orbit coupling, each started from r²SCAN, in our DFT code (10 atoms): 203 s on 16 vCPUs (Intel Xeon)."]}